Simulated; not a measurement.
{"material": "I4₁/amd Sn(110) on P6₃/mmc MoS₂(0001)", "family": "metals on semiconductors and insulators", "design": {"substrate": "MoS2", "film": "Sn", "fit": 1}, "method": "One abrupt interface between two stoichiometric slabs in vacuum, at 0 K, with the film strained to the substrate. Indices are on the axes of each space group's standard setting. Each crystal was relaxed beforehand in r²SCAN+rVV10 in VASP. The learned potential PET-MAD ranked its faces and endings, and with D3 chose the arrangement, and but for magnetic metals and some other magnets set the film's thinning and inner displacements and each slab's far face, which DFT holds as they are. r²SCAN+rVV10 in our DFT code (PAW, 480 eV, dipole correction) relaxed up to 6 Å on each side of the interface, and the same atoms of each slab alone, for up to three pairs of endings. The values are those of the pair with the highest work of separation less the cost of its two cuts, which is the potential's less what the bare slabs gain in DFT. Band edges are those of the unstrained bulk crystals in HSE06, plus any spin–orbit shift from r²SCAN in VASP, lined up by the atoms' potentials in each slab's middle, and followed to the interface along any field there.", "check_against_measurements": {"summary": "The barriers were compared with published measurements on 249 pairs, whatever face was measured and with a pair's two barriers related by its measured gap, and were 0.45 eV off for electrons and 0.53 for holes (root mean square), with the largest misses on wide gaps. Their differences between two substrates under one metal beat predicting none, though for electrons only narrowly without the gaps of over 5 eV, but those between two metals on one substrate didn't: they were 0.44 eV off against 0.38, though 70% of those measured at 0.2 eV or more had the right sign. The works were compared with those of 62 pairs, mostly from liquid drops on ceramics or glass and then raised by 28% (the median by which the solid metals' calculated surface energies exceed their liquids' measured surface tensions), and were 0.76 J/m² too high on average, most of all on nitrides, SiC and diamond, and their differences were worse than predicting none (1.04 against 0.54 J/m²). The dipole is unchecked. Where two metals' barriers were calculated to differ by 0.65 eV or more, the measured difference was typically a third of that, so a ranking of metals is the calculation's, and may not hold in real contacts. The 25 electron barriers that were calculated at 0.6 eV or less, with 1.5 eV or more for holes, were 0.5 eV too low on average. About a fifth of the library was added after this comparison: most of its magnets, ordered alloys and semimetals, every crystal of over 24 atoms, and those with Pr, Nd or a noble gas. Eleven electron barriers with those metals, seven of them Cr's, were then 0.77 eV off, or 0.43 without Cr on BN, which was 2.2 eV too low. Three more were stopped unfinished.", "properties": {"electron barrier": {"bar": "missed, with an error in a change of substrate of 0.63 eV, against a bar of 0.40 and 1.31 for predicting no change", "least_change_taken_as_resolved": "0.65 eV"}, "hole barrier": {"bar": "missed, with an error in a change of substrate of 0.80 eV, against a bar of 0.40 and 1.71 for predicting no change", "least_change_taken_as_resolved": "0.8 eV"}}, "failed": {"a barrier's change between two metals on one substrate": "an error of 0.44 eV, against a bar of 0.40 and 0.38 for predicting no change", "work of separation": "an error in a change of 1.04 J/m², against a bar of 0.45 and 0.54 for predicting no change"}}, "known_limit": "Against measurements of liquid metals on crystals with a gap, this method's works of separation did worse than predicting no change. They are those of ideal, clean faces, and can be many times the measured ones, above all on diamond, SiC and nitrides.", "warnings": ["Nothing tests how far the two crystals would react in time, or whether this interface could be grown. Other faces, endings or oxygen contents can give very different values."], "caution": "Some of these results are doubtful; see the notes after them.", "substrate": {"formula": "MoS2", "space_group": "P6_3/mmc", "lattice_lengths_A": [3.175, 3.175, 12.402], "face": "(0001)", "cells_in_the_ending": 1, "outer_planes_before_relaxing": "S, Mo at 1.6 Å", "on_the_relaxed_bare_face": "each element's outermost atom lies at a depth of 0.0 Å for S and 1.6 Å for Mo", "hse06_gap_eV": 1.45, "r2scan_rvv10_gap_without_spin_orbit_coupling_eV": 1.01, "spin_orbit_coupling_included": true, "bare_ionisation_energy_eV": 5.73, "bare_electron_affinity_eV": 4.29}, "film": {"formula": "Sn", "space_group": "I4_1/amd", "lattice_lengths_A": [5.836, 5.836, 3.185], "face": "(110)", "cells_in_the_ending": 1, "outer_planes_before_relaxing": "Sn, Sn at 2.1 Å", "note": "The lattice lengths are the unstrained crystal's, and the bare levels the strained film's.", "bare_work_function_eV": 4.52}, "fit": "4 cells of Sn(110) on 6 of MoS₂(0001), with [001] along [11-20], in 52.4 Å² and 96 atoms; the film is strained by −0.1% and −0.3% in the plane and +0.3% along its normal", "values": {"electron_barrier_eV": 0.63, "hole_barrier_eV": 0.81, "work_of_separation_J_per_m2": 0.38, "shortest_distance_across_A": 3.24, "interface_dipole_eV": -0.41}, "standard_errors": {}, "definitions": {"electron_barrier_eV": "The substrate's conduction edge less the Fermi level.", "hole_barrier_eV": "The Fermi level less the substrate's valence edge.", "work_of_separation_J_per_m2": "The energy to part the interface into two relaxed slabs, with the film still strained.", "shortest_distance_across_A": "The shortest distance between an atom of the substrate and one of the film.", "interface_dipole_eV": "How far joining raises the film's levels against the substrate's, from where a common vacuum level puts them."}, "search": ["the learned potential PET-MAD, with D3's dispersion, relaxed 32 placings, and has a work of separation of 0.43 J/m² for this one", "MoS₂ ends, before relaxing and in one cell of its face, in S, Mo at 1.6 Å", "Sn ends, before relaxing and in one cell of its face, in Sn, Sn at 2.1 Å"], "other_endings": [], "bonding": "shortest distance across 3.24 Å (Sn–S, the film's atom first); contacts within 1.17 times their covalent radii and 0.7 Å of both atoms' shortest: none", "structure": {"cell_A": [[3.175, 0.0, 0.0], [0.0, 16.497, 0.0], [0.0, 0.0, 48.0]], "symbols": "S Mo S S Mo S S Mo S S Mo S S Mo S S Mo S S Mo S S Mo S S Mo S S Mo S S Mo S S Mo S S Mo S S Mo S S Mo S S Mo S S Mo S S Mo S S Mo S S Mo S S Mo S S Mo S S Mo S S Mo S Sn Sn Sn Sn Sn Sn Sn Sn Sn Sn Sn Sn Sn Sn Sn Sn Sn Sn Sn Sn Sn Sn Sn Sn", "substrate_atoms": 72, "positions_from_the_learned_potential_A": [[1.59, 0.92, 6.54], [3.17, 1.83, 8.1], [1.59, 0.92, 9.65], [3.17, 1.83, 12.7], [1.59, 0.92, 14.26], [3.17, 1.83, 15.81], [1.59, 0.92, 18.9], [3.17, 1.83, 20.46], [1.59, 0.92, 22.01], [0.0, 1.83, 25.03], [1.59, 0.91, 26.59], [0.0, 1.83, 28.15], [3.17, 3.67, 6.54], [1.59, 4.58, 8.1], [3.17, 3.67, 9.65], [1.59, 4.58, 12.7], [-0.0, 3.67, 14.26], [1.59, 4.58, 15.81], [-0.0, 3.67, 18.9], [1.59, 4.58, 20.46], [-0.0, 3.67, 22.01], [1.59, 4.58, 25.03], [0.0, 3.66, 26.59], [1.59, 4.58, 28.13], [1.59, 6.42, 6.54], [3.17, 7.33, 8.1], [1.59, 6.42, 9.65], [-0.0, 7.33, 12.7], [1.59, 6.42, 14.26], [-0.0, 7.33, 15.81], [1.59, 6.42, 18.9], [-0.0, 7.33, 20.46], [1.59, 6.42, 22.01], [0.0, 7.33, 25.03], [1.59, 6.41, 26.58], [0.0, 7.32, 28.14], [3.17, 9.17, 6.54], [1.59, 10.08, 8.1], [3.17, 9.17, 9.65], [1.59, 10.08, 12.7], [-0.0, 9.16, 14.26], [1.59, 10.08, 15.81], [-0.0, 9.16, 18.9], [1.59, 10.08, 20.46], [-0.0, 9.16, 22.01], [1.59, 10.07, 25.03], [0.0, 9.16, 26.6], [1.59, 10.09, 28.15], [1.59, 11.92, 6.54], [3.17, 12.83, 8.1], [1.59, 11.92, 9.65], [3.17, 12.83, 12.7], [1.59, 11.91, 14.26], [3.17, 12.83, 15.81], [1.59, 11.91, 18.9], [3.17, 12.83, 20.46], [1.59, 11.91, 22.01], [0.0, 12.83, 25.02], [1.59, 11.91, 26.58], [0.0, 12.83, 28.12], [3.17, 14.66, 6.54], [1.59, 15.58, 8.1], [3.17, 14.67, 9.65], [1.59, 15.58, 12.7], [-0.0, 14.66, 14.26], [1.59, 15.58, 15.81], [-0.0, 14.66, 18.9], [1.59, 15.58, 20.46], [-0.0, 14.66, 22.01], [1.59, 15.58, 25.02], [0.0, 14.66, 26.58], [1.59, 15.57, 28.13], [2.56, 14.95, 41.46], [1.76, 12.89, 39.47], [0.96, 14.96, 37.33], [0.61, 12.77, 35.27], [2.51, 14.78, 33.11], [2.37, 12.5, 31.21], [2.56, 6.71, 41.46], [1.76, 4.65, 39.47], [0.96, 6.71, 37.33], [0.62, 4.52, 35.27], [2.49, 6.53, 33.12], [2.42, 4.26, 31.21], [0.97, 2.58, 41.46], [0.17, 0.52, 39.47], [2.55, 2.58, 37.33], [2.23, 0.37, 35.27], [0.95, 2.39, 33.2], [0.78, 0.22, 31.19], [0.97, 10.83, 41.46], [0.17, 8.77, 39.47], [2.55, 10.83, 37.33], [2.25, 8.62, 35.27], [0.84, 10.63, 33.2], [0.79, 8.46, 31.19]], "relaxed_positions_A": [[1.59, 0.92, 6.54], [3.17, 1.83, 8.1], [1.59, 0.92, 9.65], [3.17, 1.83, 12.7], [1.59, 0.92, 14.26], [3.17, 1.83, 15.81], [1.59, 0.92, 18.9], [3.17, 1.83, 20.46], [1.59, 0.92, 22.01], [0.0, 1.83, 25.06], [1.59, 0.91, 26.61], [0.0, 1.83, 28.17], [3.17, 3.67, 6.54], [1.59, 4.58, 8.1], [3.17, 3.67, 9.65], [1.59, 4.58, 12.7], [0.0, 3.67, 14.26], [1.59, 4.58, 15.81], [0.0, 3.67, 18.9], [1.59, 4.58, 20.46], [0.0, 3.67, 22.01], [1.59, 4.58, 25.04], [-0.0, 3.67, 26.59], [1.58, 4.58, 28.14], [1.59, 6.42, 6.54], [3.17, 7.33, 8.1], [1.59, 6.42, 9.65], [0.0, 7.33, 12.7], [1.59, 6.42, 14.26], [0.0, 7.33, 15.81], [1.59, 6.42, 18.9], [0.0, 7.33, 20.46], [1.59, 6.42, 22.01], [0.0, 7.34, 25.04], [1.59, 6.41, 26.59], [0.0, 7.32, 28.16], [3.17, 9.17, 6.54], [1.59, 10.08, 8.1], [3.17, 9.17, 9.65], [1.59, 10.08, 12.7], [0.0, 9.16, 14.26], [1.59, 10.08, 15.81], [0.0, 9.16, 18.9], [1.59, 10.08, 20.46], [0.0, 9.16, 22.01], [1.59, 10.07, 25.05], [0.01, 9.16, 26.61], [1.6, 10.09, 28.17], [1.59, 11.92, 6.54], [3.17, 12.83, 8.1], [1.59, 11.92, 9.65], [3.17, 12.83, 12.7], [1.59, 11.91, 14.26], [3.17, 12.83, 15.81], [1.59, 11.91, 18.9], [3.17, 12.83, 20.46], [1.59, 11.91, 22.01], [0.01, 12.83, 25.03], [1.6, 11.91, 26.59], [0.01, 12.84, 28.14], [3.17, 14.66, 6.54], [1.59, 15.58, 8.1], [3.17, 14.67, 9.65], [1.59, 15.58, 12.7], [0.0, 14.66, 14.26], [1.59, 15.58, 15.81], [0.0, 14.66, 18.9], [1.59, 15.58, 20.46], [0.0, 14.66, 22.01], [1.59, 15.59, 25.04], [0.01, 14.66, 26.58], [1.59, 15.57, 28.15], [2.6, 14.96, 41.52], [1.8, 12.9, 39.53], [1.01, 14.96, 37.39], [0.62, 12.8, 35.31], [2.48, 14.78, 33.17], [2.38, 12.49, 31.27], [2.6, 6.71, 41.52], [1.8, 4.65, 39.53], [1.01, 6.72, 37.39], [0.62, 4.55, 35.31], [2.47, 6.52, 33.17], [2.43, 4.25, 31.26], [1.01, 2.59, 41.52], [0.21, 0.53, 39.53], [2.59, 2.59, 37.39], [2.23, 0.4, 35.31], [0.94, 2.38, 33.23], [0.78, 0.22, 31.21], [1.01, 10.84, 41.52], [0.21, 8.78, 39.53], [2.59, 10.84, 37.39], [2.26, 8.65, 35.31], [0.8, 10.61, 33.24], [0.82, 8.45, 31.21]], "largest_force_eV_per_A": 0.048}, "notes_on_the_results": {"warnings": ["In the joined cell, through much of the slab of Sn, some distances between neighbours have changed by about 0.4 Å beyond any strain, so it may no longer have the structure that is named."]}, "run_times": ["structure search with the learned potential PET-MAD and D3 (96 atoms): 108 s on 16 vCPUs (AMD EPYC).", "r²SCAN+rVV10 potentials and edges of a bulk crystal in our DFT code (6 atoms): 5 s on 16 vCPUs (Intel Xeon).", "HSE06 band edges of a bulk crystal in our DFT code (6 atoms): 6 s on 16 vCPUs (AMD EPYC).", "r²SCAN+rVV10 relaxation of a slab in our DFT code, 3 runs (24 to 96 atoms): 53 to 189 s each on 16 vCPUs (AMD EPYC).", "r²SCAN+rVV10 single point of a slab in our DFT code, 3 runs (24 to 96 atoms): 28 to 127 s each on 16 vCPUs (AMD EPYC)."]}